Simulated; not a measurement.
{"formula": "CaY15O24", "space_group": "C2", "property": "magnetic ground state among collinear orders", "method": {"name": "r²SCAN", "program": "dft", "known_error": "On oxides and halides that come out as metals without a U in our tests, it told rightly whether a magnet has a net moment or is an antiferromagnet in 25 of 44, and gave moments to 32 of 38 that have no magnetic order. Its competing phases and elements may have used one too. Put on one zero, their energies agreed within 0.13 meV per atom in nine of ten, but about one magnetic run in fifty ended in another state."}, "notes": ["The moments are spins alone, and a site's is that within a sphere whose radius is about 0.4 of its atom's shortest bond.", "A label such as O1 counts that element's sites, in the structure's order.", "No start had opposed spins.", "Without a U, r²SCAN can turn an insulating oxide or halide with moments into a metal.", "r²SCAN can give a metal moments that are too large, or that the real one lacks, and can choose the wrong order."], "caution": "Some of these results are doubtful; see the notes after them.", "values": {"magnetic_order": "ferromagnetic", "kind_of_order_is_decided_in_this_method": false, "net_moment_μB_per_formula_unit": 1.0, "magnetisation_T": 0.019, "site_moments_μB": {"O1": 0.03, "O3": 0.03, "O4": 0.07, "O5": 0.03, "O6": 0.03, "O7": 0.03, "O8": 0.06, "O9": 0.05, "O12": 0.09}, "spin_polarisation_at_fermi_level_percent": -78, "whole_band_gap_of_the_insulating_spin_eV": 4.78, "list_of_orders": [{"order": "parallel spins", "energy_meV_per_magnetic_atom": 0}, {"order": "no moments", "energy_meV_per_magnetic_atom": 2.4}]}, "structure": {"cell": {"a": 15.032, "b": 10.62, "c": 10.628, "beta": 135.02}, "sites": [["Ca", "2a", 0, 0.0014, 0], ["Y", "2a", 0, 0.4991, 0], ["Y", "2b", 0, 0.0642, 0.5], ["Y", "2b", 0, 0.5643, 0.5], ["Y", "4c", -0.0002, 0.7824, 0.2485], ["Y", "4c", 0.0007, 0.2814, 0.2502], ["Y", "4c", 0.2173, 0.0322, 0.4665], ["Y", "4c", 0.2175, 0.531, 0.9674], ["Y", "4c", 0.249, 0.7827, 0.2156], ["Y", "4c", 0.2503, 0.2816, 0.2827], ["O", "4c", 0.0975, 0.4116, 0.7068], ["O", "4c", 0.0983, 0.6511, 0.9894], ["O", "4c", 0.098, 0.9118, 0.489], ["O", "4c", 0.1023, 0.155, 0.2151], ["O", "4c", 0.1291, 0.6404, 0.4777], ["O", "4c", 0.1298, 0.141, 0.7816], ["O", "4c", 0.1299, 0.4236, 0.2813], ["O", "4c", 0.1337, 0.918, 0.9766], ["O", "4c", 0.14, 0.1829, 0.5215], ["O", "4c", 0.14, 0.3796, 0.0203], ["O", "4c", 0.1407, 0.6827, 0.7605], ["O", "4c", 0.1458, 0.8769, 0.2693]], "relaxed_in": "r²SCAN", "starting_structure": "a guess, made by putting other elements into another crystal's structure, and relaxing or resizing it with learned potentials"}, "ground_state": {"method": "r²SCAN", "program": "dft", "energy_above_hull_meV_per_atom": 31}, "notes_on_the_results": {"notes": ["By their coarse meshes of k-points, the list's energies can be several meV off.", "The polarisation is averaged over about 0.1 eV, and is negative since it favours the minority spin.", "The magnetic order is undecided, since no order with opposed spins was tried. The values are for parallel spins.", "This is the lowest state found from two collinear starts. The list's distances and energies, per magnetic atom, are from rougher runs with fewer k-points, on the structure relaxed from parallel spins. With the two compared states relaxed and with the full k-points, the best other state lies 2.5 meV per magnetic atom higher. The atoms that count as magnetic here are 1/3 of the O.", "The ground state's Fermi level lies less than 0.1 eV below a gap of about 4.6 eV, with 1 hole between them for every 40 atoms. A functional without exact exchange, or a high symmetry, can spread out a carrier that the real crystal traps. It is a half-metal, with its gap in the majority spin. The polarisation's average reaches an edge of that gap, so the polarisation isn't a half-metal's 100% in the other spin, and the crystal may only be near one."]}}